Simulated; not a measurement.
{"subject": "Diffusion of H along the coincidence interface of Rh(111) with N-terminated wurtzite AlN(000-1)", "series": ["Solutes and the host's own atoms diffusing along the coincidence interface of Rh(111) with N-terminated wurtzite AlN(000-1), in which the moving element changes", "Diffusion of H along interfaces of Rh (fcc), in which the liner or cap changes"], "method": "Plane-wave PAW r²SCAN, at a cutoff of 510 eV, with no spin–orbit coupling, zero-point energy, tunnelling or entropy. The periodic cell has 156 sites and one defect, 9.3 Å from its images. Its size is fixed, as are the atoms at its second interface, 15.3 Å away through the Rh and 10.3 Å on the other side. The perfect crystal's cell has 108 sites, and meshes that are about as dense. A learned potential proposed the defect's forms and the hops between them, some of several atoms at once, from 4.5 Å into the Rh, where heights are negative, to 1.0 Å beyond the interface. The guest wasn't tried on the sites of the AlN or inside that, where it may lie lower. An optimiser of ours then relaxed on r²SCAN's forces the forms that might be lowest, and the forms and saddles of the lowest routes, aiming at 0.03 eV/Å, on 6 k-points and with a Gaussian smearing of 0.25 eV. Those runs had no spin. Hops in which atoms pass from site to site in a ring round the cell were left out. Each relaxed hop was traced from end to end, in steps that move no atom by more than about 0.7 Å, so a short one may have no points but its ends and its top. No frequencies were calculated. Each energy is a single point on 30 k-points, with a search for lower electronic states, extrapolated from a smearing of 0.15 eV. There the program solves a few k-points and interpolates to the rest, and the search's trials take a coarser mesh. The other methods are such single points on r²SCAN's deciding structures, on 30 k-points, scaled to their own volume of Rh: PBEsol (480 eV, lengths × 0.9943) and RPBE (480 eV, lengths × 1.0142). Lengths, charges and moments are r²SCAN's. A route is a chain of hops that carries H on without end, at least partly along the named direction, and its migration barrier is its highest point over that defect's lowest form. Each activation energy counts from the lowest state in its own cell, so where the interface binds the mover it can have a higher one than the crystal and still carry more. An activation energy adds the cost of forming that defect from the lowest state of H in the same cell, with the host's atoms taken from or given to the perfect crystal. H was made to travel only as an interstitial.", "known_errors": "In random cases without a gap, a second search, twice as hard and on another potential, changed the easiest direction's value by 0.03 eV on average (2% of the mean value), and by over 0.1 eV in 4 of 32, and the other direction's by 0.02 eV on average (1% of the mean value), and by over 0.1 eV in 3 of 32. In tests, mostly of metals' grain boundaries, a new search in a cell of about twice the area changed the easiest direction's value by 0.15 eV on average (8% of the mean value), and by over 0.1 eV in 7 of 12, and the other direction's by 0.13 eV on average (6% of the mean value), and by over 0.1 eV in 3 of 11. One ordered boundary or interface at 0 K isn't a real one, which is more disordered and has many routes.", "lab_check": "This sort missed its lab check, of activation energies along wires' interfaces. Differences between liners or caps were off by 0.39 eV, or 128% of their measured size. Real liners and caps are often amorphous, and ours are crystals.", "clean_interface": {"method": "r²SCAN", "surface_cells_of_wire_and_partner": [4, 3], "angle_between_their_shortest_lattice_vectors_deg": 30.0, "wire_strain_percent": 0, "partner_principal_strains_percent": [-0.1, -0.1], "wire_thickness_A": 15.3, "partner_thickness_A": 10.3, "wire_atoms_in_a_full_layer": 12, "wire_atoms_added_at_the_interface": 0, "wires_outer_layers": [{"atoms": 12, "spacing_from_the_partners_first_layer_A": 2.05}], "pairs_across_the_interface": {"Rh-Al": {"shortest_A": 2.76, "within_3.16_A": {"pairs_per_nm2": 12.0, "mean_A": 2.76}}, "Rh-N": {"shortest_A": 2.16, "within_2.56_A": {"pairs_per_nm2": 12.0, "mean_A": 2.16}}}, "work_of_separation_J_m2": 3.17, "work_of_parting_one_layer_within_the_wire_J_m2": 4.23, "found_by": "learned potentials' searches over translations and the number of the wire's atoms, with the lowest forms relaxed in r²SCAN. The orientation and termination were chosen, and the interface was kept sharp."}, "doubts": ["Some of these results are doubtful; see the notes after them."], "in_the_perfect_crystal": [{"defect": "H on a site", "searched": {"PET-MAD": {"starts": 5, "forms": 1}, "r²SCAN": {"forms": 1}}, "forms": [{"form": "A", "H": {"neighbours_A": {"Rh": [1.81, 1.81, 1.81]}, "next_atom_beyond_those_A": 2.94, "Voronoi_volume_A3": 12.0, "from_the_nearest_Rh_site_A": 1.25, "Bader_charge_e": -0.11}, "over_the_lowest_form_eV": {"r²SCAN": 0.0}}], "lowest_form_over_the_lowest_state_of_H_here_eV": {"r²SCAN": 1.33, "PBEsol": 1.6, "RPBE": 1.29}}, {"defect": "H as an interstitial", "searched": {"PET-MAD": {"starts": 23, "forms": 2, "paths": 8}, "r²SCAN": {"forms": 2, "paths": 1}}, "forms": [{"form": "A", "H": {"neighbours_A": {"Rh": [1.94, 1.94, 1.94, 1.94, 1.94, 1.94]}, "next_atom_beyond_those_A": 3.3, "Voronoi_volume_A3": 7.3, "Bader_charge_e": -0.1}, "over_the_lowest_form_eV": {"r²SCAN": 0.0}}, {"form": "B", "H": {"neighbours_A": {"Rh": [1.74, 1.74, 1.74, 1.74]}, "next_atom_beyond_those_A": 3.16, "Voronoi_volume_A3": 8.3, "Bader_charge_e": -0.18}, "over_the_lowest_form_eV": {"r²SCAN": 0.24}}], "lowest_form_over_the_lowest_state_of_H_here_eV": {"r²SCAN": 0.0, "PBEsol": 0.0, "RPBE": 0.0}, "main_hops": [{"hop": 1, "between_forms": ["A", "B"], "atoms_that_move_A": [["H", 1.64]], "H_at_the_top": {"neighbours_A": {"Rh": [1.67, 1.67, 1.68]}, "next_atom_beyond_those_A": 2.21, "Voronoi_volume_A3": 8.2, "Bader_charge_e": -0.14}, "top_over_its_two_ends_eV": {"r²SCAN": [0.38, 0.14]}, "top_over_the_lowest_form_eV": {"r²SCAN": 0.38}}], "lowest_route_in_any_direction": {"hops_in_a_repeat": 2, "repeat_A": 2.69, "highest_hop": 1, "migration_barrier_eV": {"r²SCAN": 0.38, "PBEsol": 0.49, "RPBE": 0.37}}}], "at_the_interface": [{"defect": "H on a site", "searched": {"PET-MAD": {"starts": 20, "forms": 6}, "r²SCAN": {"forms": 3}}, "forms": [{"form": "A", "H": {"height_A": -2.26, "neighbours_A": {"Rh": [1.81, 1.81, 1.82]}, "next_atom_beyond_those_A": 2.76, "Voronoi_volume_A3": 11.8, "from_the_nearest_Rh_site_A": 1.16, "Bader_charge_e": -0.11}, "over_the_lowest_form_eV": {"r²SCAN": 0.0}}], "lowest_form_over_the_lowest_state_of_H_here_eV": {"r²SCAN": 0.19, "RPBE": 0.18}}, {"defect": "H as an interstitial", "searched": {"PET-MAD": {"starts": 82, "forms": 18, "paths": 255}, "r²SCAN": {"forms": 7, "paths": 2, "further_tops_looked_at": 3}}, "forms": [{"form": "A", "H": {"height_A": 0.25, "neighbours_A": {"N": [1.05]}, "next_atom_beyond_those_A": 1.92, "Voronoi_volume_A3": 8.5, "Bader_charge_e": 0.28}, "over_the_lowest_form_eV": {"r²SCAN": 0.0}}, {"form": "B", "H": {"height_A": -0.5, "neighbours_A": {"Rh": [1.71, 1.71, 1.72]}, "next_atom_beyond_those_A": 2.37, "Voronoi_volume_A3": 8.4, "Bader_charge_e": -0.12}, "over_the_lowest_form_eV": {"r²SCAN": 0.03}}, {"form": "C", "H": {"height_A": -1.92, "neighbours_A": {"Rh": [1.86, 1.86, 1.87, 2.03, 2.04, 2.04]}, "next_atom_beyond_those_A": 3.22, "Voronoi_volume_A3": 7.4, "Bader_charge_e": -0.09}, "over_the_lowest_form_eV": {"r²SCAN": 0.05}}, {"form": "D", "H": {"height_A": -1.95, "neighbours_A": {"Rh": [1.82, 1.88, 1.9, 1.92, 1.97, 2.18]}, "next_atom_beyond_those_A": 3.06, "Voronoi_volume_A3": 7.3, "Bader_charge_e": -0.1}, "over_the_lowest_form_eV": {"r²SCAN": 0.08}}, {"form": "E", "H": {"height_A": -1.41, "neighbours_A": {"Rh": [1.73, 1.73, 1.74, 1.85]}, "next_atom_beyond_those_A": 3.04, "Voronoi_volume_A3": 8.6, "Bader_charge_e": -0.17}, "over_the_lowest_form_eV": {"r²SCAN": 0.15}}], "lowest_form_over_the_lowest_state_of_H_here_eV": {"r²SCAN": 0.0, "RPBE": 0.0}, "main_hops": [{"hop": 1, "between_forms": ["C", "D"], "atoms_that_move_A": [["H", 2.51]], "H_at_the_top": {"height_A": -1.68, "neighbours_A": {"Rh": [1.67, 1.69, 1.73]}, "next_atom_beyond_those_A": 2.19, "Voronoi_volume_A3": 8.3, "Bader_charge_e": -0.12}, "top_over_its_two_ends_eV": {"r²SCAN": [0.26, 0.23]}, "top_over_the_lowest_form_eV": {"r²SCAN": 0.31}}, {"hop": 2, "between_forms": ["D", "E"], "atoms_that_move_A": [["H", 1.59]], "H_at_the_top": {"height_A": -1.68, "neighbours_A": {"Rh": [1.67, 1.67, 1.73]}, "next_atom_beyond_those_A": 2.27, "Voronoi_volume_A3": 8.3, "Bader_charge_e": -0.12}, "top_over_its_two_ends_eV": {"r²SCAN": [0.24, 0.17]}, "top_over_the_lowest_form_eV": {"r²SCAN": 0.32}}], "lowest_route_along_[-101]": {"hops_in_a_repeat": 4, "repeat_A": {"[-101]": 5.38, "[1-21]": 0.0}, "highest_hop": 2, "migration_barrier_eV": {"r²SCAN": 0.32, "RPBE": 0.37}}, "lowest_route_along_[1-21]": {"hops_in_a_repeat": 4, "repeat_A": {"[-101]": 2.69, "[1-21]": 4.66}, "highest_hop": 2, "migration_barrier_eV": {"r²SCAN": 0.32, "RPBE": 0.37}}}], "result": {"in the perfect crystal": {"carried_in_r²SCAN_by": "H as an interstitial", "activation_energy_eV": {"r²SCAN": 0.38, "PBEsol": 0.49, "RPBE": 0.37}}, "along [-101]": {"carried_in_r²SCAN_by": "H as an interstitial", "activation_energy_eV": {"r²SCAN": 0.32, "RPBE": 0.37}}, "along [1-21]": {"carried_in_r²SCAN_by": "H as an interstitial", "activation_energy_eV": {"r²SCAN": 0.32, "RPBE": 0.37}}, "segregation_energy_eV_negative_if_bound": {"r²SCAN": -0.09, "RPBE": -0.13}, "easiest_top_over_the_lowest_state_in_the_perfect_crystal_eV": {"r²SCAN": 0.23, "RPBE": 0.24}, "easiest_direction_less_the_perfect_crystal_eV": {"r²SCAN": -0.06, "RPBE": 0.0}, "agreement": "In r²SCAN the activation energy is lower along the interface. In RPBE the difference is within 0.05 eV of zero. They span 0.06 eV, or 100% of the largest.", "with_the_segregation_energy_counted": {"about": "That difference plus the segregation energy is the change in the activation energy of the flux of H, while it's dilute and in equilibrium with the perfect crystal. A strongly bound one soon fills its sites, and then gains less.", "easiest_direction_less_the_perfect_crystal_eV": {"r²SCAN": -0.15, "RPBE": -0.13}, "agreement": "The methods agree on the sign. In r²SCAN and RPBE that flux has a lower activation energy along the interface. They span 0.02 eV, or 13% of the largest."}, "log10_rates": {"about": "The common logarithm of (kT/h) exp(−E/kT), per second, with that activation energy as E. The prefactor is assumed, and entropies and correlation are left out, so it may be off by a few powers of ten.", "at_100_C": {"easiest direction": {"r²SCAN": 8.6, "RPBE": 7.9, "spread": 0.7}, "perfect crystal": {"r²SCAN": 7.8, "PBEsol": 6.3, "RPBE": 7.9, "spread": 1.6}}, "at_400_C": {"easiest direction": {"r²SCAN": 10.8, "RPBE": 10.4, "spread": 0.4}, "perfect crystal": {"r²SCAN": 10.3, "PBEsol": 9.5, "RPBE": 10.4, "spread": 0.9}}}}, "structures": {"of": "H as an interstitial, at the interface, relaxed in r²SCAN", "cell_A": [[8.0621, 4.6546, 0.0], [-8.0621, 4.6546, 0.0], [0.0, 0.0, 25.6194]], "interface_at_z_A": 12.81, "symbols": "Rh Rh Rh Rh N N N Al Al Al Rh Rh Rh Rh N N N Al Al Al Rh Rh Rh Rh N N N Al Al Al Rh Rh Rh Rh Rh Rh Rh Rh Rh Rh Rh Rh Rh Rh Rh Rh Rh Rh Rh Rh Rh Rh Rh Rh N N N Al Al Al N N N Al Al Al N N N Al Al Al Rh Rh Rh Rh Rh Rh Rh Rh Rh Rh Rh Rh Rh Rh Rh Rh Rh Rh Rh Rh Rh Rh Rh Rh N N N Al Al Al N N N Al Al Al N N N Al Al Al Rh Rh Rh Rh Rh Rh Rh Rh Rh Rh Rh Rh Rh Rh Rh Rh Rh Rh Rh Rh Rh Rh Rh Rh N N N Al Al Al N N N Al Al Al N N N Al Al Al H", "lowest_form_A": [[0.9, 3.1, 24.29], [2.24, 0.77, 24.29], [4.92, 0.77, 24.29], [3.58, 3.1, 24.24], [1.8, 0.0, 21.26], [4.48, 1.54, 21.26], [1.78, 3.1, 21.26], [-0.02, 3.1, 21.89], [2.7, 4.63, 21.89], [2.7, 1.57, 21.89], [-1.79, 7.76, 24.29], [-0.45, 5.42, 24.29], [2.24, 5.43, 24.29], [0.9, 7.75, 24.24], [-0.89, 4.66, 21.26], [1.8, 6.2, 21.26], [-0.9, 7.75, 21.26], [-2.71, 7.75, 21.89], [0.01, 9.29, 21.89], [0.01, 6.22, 21.89], [3.59, 7.76, 24.29], [4.93, 5.42, 24.29], [7.61, 5.43, 24.29], [6.27, 7.75, 24.24], [4.48, 4.66, 21.26], [7.17, 6.2, 21.26], [4.47, 7.75, 21.26], [2.67, 7.75, 21.89], [5.39, 9.29, 21.89], [5.39, 6.22, 21.89], [2.25, 2.31, 0.84], [0.89, 4.66, 0.85], [-1.82, 4.66, 0.84], [-0.45, 2.35, 0.84], [3.58, 1.56, 3.02], [2.23, 3.88, 3.02], [-0.46, 3.9, 3.02], [0.89, 1.56, 3.01], [-0.46, 0.8, 5.21], [3.57, 3.12, 5.21], [0.88, 3.12, 5.21], [2.23, 0.79, 5.21], [-1.8, 4.68, 7.4], [-0.47, 2.35, 7.4], [2.22, 2.35, 7.39], [0.88, 4.68, 7.4], [-0.48, 3.93, 9.6], [0.87, 1.58, 9.62], [3.59, 1.56, 9.57], [2.2, 3.87, 9.56], [0.76, 3.13, 11.82], [2.28, 0.92, 11.8], [-0.41, 0.71, 11.8], [3.58, 3.13, 11.64], [0.04, 3.08, 13.85], [-0.0, -0.01, 13.82], [2.68, 1.51, 13.85], [-0.89, 4.62, 14.37], [4.48, 1.53, 14.37], [1.77, 3.01, 14.48], [-0.89, 4.62, 16.29], [4.48, 1.54, 16.29], [1.79, 3.06, 16.36], [-0.01, 3.08, 16.9], [2.7, 4.63, 16.89], [2.7, 1.51, 16.89], [-0.0, 3.09, 18.79], [2.69, 4.64, 18.79], [2.7, 1.53, 18.79], [-0.89, 4.64, 19.37], [4.49, 1.53, 19.37], [1.79, 3.09, 19.36], [-0.44, 6.97, 0.84], [-1.8, 9.31, 0.85], [-4.5, 9.31, 0.84], [-3.13, 7.0, 0.84], [0.89, 6.22, 3.02], [-0.46, 8.54, 3.02], [-3.15, 8.55, 3.02], [-1.8, 6.22, 3.02], [-3.14, 5.45, 5.21], [0.88, 7.78, 5.21], [-1.81, 7.78, 5.2], [-0.46, 5.45, 5.21], [-4.49, 9.33, 7.39], [-3.15, 7.0, 7.39], [-0.47, 7.01, 7.4], [-1.8, 9.33, 7.41], [-3.16, 8.59, 9.58], [-1.82, 6.23, 9.61], [0.88, 6.25, 9.54], [-0.49, 8.55, 9.59], [-1.93, 7.79, 11.8], [-0.41, 5.56, 11.8], [-3.1, 5.36, 11.79], [0.86, 7.79, 11.68], [-2.65, 7.73, 13.85], [-2.69, 4.64, 13.82], [0.01, 6.16, 13.84], [-3.51, 9.27, 14.47], [1.79, 6.2, 14.41], [-0.87, 7.73, 14.37], [-3.56, 9.28, 16.35], [1.8, 6.18, 16.3], [-0.88, 7.73, 16.28], [-2.66, 7.72, 16.89], [0.01, 9.29, 16.87], [0.01, 6.18, 16.88], [-2.68, 7.74, 18.79], [0.0, 9.29, 18.77], [0.0, 6.19, 18.78], [-3.57, 9.3, 19.36], [1.8, 6.19, 19.36], [-0.89, 7.74, 19.36], [4.94, 6.97, 0.84], [3.58, 9.31, 0.85], [0.87, 9.31, 0.84], [2.24, 7.0, 0.84], [6.27, 6.22, 3.02], [4.92, 8.54, 3.02], [2.23, 8.55, 3.02], [3.58, 6.22, 3.01], [2.23, 5.45, 5.21], [6.26, 7.78, 5.2], [3.57, 7.78, 5.21], [4.92, 5.45, 5.21], [0.88, 9.34, 7.4], [2.22, 7.0, 7.38], [4.91, 7.01, 7.4], [3.57, 9.33, 7.41], [2.21, 8.6, 9.59], [3.58, 6.24, 9.57], [6.28, 6.23, 9.6], [4.89, 8.54, 9.59], [3.45, 7.79, 11.8], [4.95, 5.55, 11.82], [2.21, 5.47, 11.6], [6.24, 7.79, 11.7], [2.72, 7.72, 13.83], [2.71, 4.6, 14.09], [5.36, 6.15, 13.85], [1.8, 9.27, 14.37], [7.17, 6.19, 14.37], [4.49, 7.73, 14.37], [1.8, 9.27, 16.28], [7.17, 6.19, 16.29], [4.49, 7.74, 16.29], [2.7, 7.74, 16.88], [5.38, 9.29, 16.87], [5.39, 6.19, 16.89], [2.69, 7.74, 18.78], [5.38, 9.29, 18.77], [5.38, 6.2, 18.79], [1.8, 9.29, 19.37], [7.17, 6.19, 19.37], [4.48, 7.75, 19.36], [2.79, 4.38, 13.06]], "top_of_the_easiest_route_A": [[0.9, 3.1, 24.29], [2.24, 0.77, 24.29], [4.92, 0.77, 24.29], [3.58, 3.1, 24.24], [1.8, 0.0, 21.26], [4.48, 1.54, 21.26], [1.78, 3.1, 21.26], [-0.02, 3.1, 21.89], [2.7, 4.63, 21.89], [2.7, 1.57, 21.89], [-1.79, 7.76, 24.29], [-0.45, 5.42, 24.29], [2.24, 5.43, 24.29], [0.9, 7.75, 24.24], [-0.89, 4.66, 21.26], [1.8, 6.2, 21.26], [-0.9, 7.75, 21.26], [-2.71, 7.75, 21.89], [0.01, 9.29, 21.89], [0.01, 6.22, 21.89], [3.59, 7.76, 24.29], [4.93, 5.42, 24.29], [7.61, 5.43, 24.29], [6.27, 7.75, 24.24], [4.48, 4.66, 21.26], [7.17, 6.2, 21.26], [4.47, 7.75, 21.26], [2.67, 7.75, 21.89], [5.39, 9.29, 21.89], [5.39, 6.22, 21.89], [2.25, 2.31, 0.84], [0.89, 4.65, 0.85], [-1.82, 4.65, 0.84], [-0.44, 2.34, 0.84], [3.58, 1.55, 3.03], [2.23, 3.87, 3.03], [-0.46, 3.88, 3.03], [0.89, 1.55, 3.02], [-0.46, 0.77, 5.22], [3.58, 3.1, 5.22], [0.89, 3.1, 5.22], [2.23, 0.77, 5.22], [-1.8, 4.65, 7.41], [-0.47, 2.32, 7.4], [2.23, 2.33, 7.4], [0.88, 4.65, 7.43], [-0.48, 3.9, 9.61], [0.86, 1.52, 9.52], [3.61, 1.54, 9.61], [2.21, 3.85, 9.61], [0.74, 3.21, 11.9], [2.39, 0.79, 11.9], [-0.42, 0.67, 11.81], [3.57, 3.1, 11.71], [0.02, 3.11, 13.89], [-0.0, 0.02, 13.84], [2.69, 1.53, 13.88], [-0.9, 4.65, 14.4], [4.49, 1.55, 14.39], [1.81, 3.1, 14.4], [-0.9, 4.65, 16.3], [4.48, 1.55, 16.3], [1.81, 3.1, 16.3], [0.01, 3.1, 16.87], [2.69, 4.66, 16.88], [2.69, 1.54, 16.88], [0.0, 3.1, 18.77], [2.69, 4.65, 18.78], [2.69, 1.55, 18.78], [-0.89, 4.65, 19.36], [4.48, 1.55, 19.36], [1.79, 3.1, 19.36], [-0.44, 6.96, 0.84], [-1.79, 9.3, 0.85], [-4.5, 9.3, 0.84], [-3.13, 7.0, 0.84], [0.9, 6.2, 3.03], [-0.45, 8.52, 3.03], [-3.14, 8.53, 3.03], [-1.8, 6.2, 3.02], [-3.14, 5.42, 5.22], [0.89, 7.75, 5.22], [-1.8, 7.75, 5.22], [-0.46, 5.42, 5.22], [-4.48, 9.3, 7.41], [-3.15, 6.97, 7.41], [-0.46, 6.98, 7.41], [-1.8, 9.3, 7.43], [-3.16, 8.55, 9.61], [-1.8, 6.2, 9.63], [0.92, 6.2, 9.61], [-0.48, 8.5, 9.61], [-1.92, 7.75, 11.82], [-0.4, 5.56, 11.82], [-3.05, 5.32, 11.82], [0.9, 7.78, 11.71], [-2.66, 7.75, 13.84], [-2.69, 4.67, 13.84], [-0.01, 6.19, 13.85], [-3.58, 9.3, 14.38], [1.79, 6.21, 14.38], [-0.88, 7.76, 14.38], [-3.58, 9.3, 16.29], [1.79, 6.21, 16.29], [-0.88, 7.76, 16.29], [-2.68, 7.76, 16.88], [0.0, 9.31, 16.88], [0.0, 6.2, 16.88], [-2.68, 7.76, 18.78], [0.0, 9.31, 18.78], [0.0, 6.2, 18.78], [-3.58, 9.31, 19.36], [1.8, 6.2, 19.36], [-0.9, 7.75, 19.36], [4.94, 6.96, 0.84], [3.58, 9.3, 0.85], [0.87, 9.3, 0.84], [2.24, 7.0, 0.84], [6.27, 6.2, 3.03], [4.92, 8.52, 3.03], [2.23, 8.53, 3.03], [3.58, 6.2, 3.02], [2.23, 5.42, 5.22], [6.26, 7.75, 5.22], [3.58, 7.75, 5.22], [4.92, 5.42, 5.22], [0.9, 9.29, 7.4], [2.23, 6.96, 7.41], [4.91, 6.98, 7.41], [3.58, 9.3, 7.43], [2.22, 8.54, 9.6], [3.57, 6.2, 9.62], [6.28, 6.2, 9.6], [4.9, 8.5, 9.6], [3.47, 7.73, 11.81], [4.98, 5.52, 11.81], [2.3, 5.33, 11.81], [6.25, 7.73, 11.7], [2.71, 7.75, 13.84], [2.68, 4.67, 13.84], [5.37, 6.19, 13.83], [1.79, 9.29, 14.4], [7.16, 6.21, 14.38], [4.49, 7.76, 14.38], [1.79, 9.3, 16.3], [7.17, 6.21, 16.29], [4.49, 7.76, 16.29], [2.69, 7.75, 16.88], [5.38, 9.31, 16.88], [5.38, 6.2, 16.87], [2.69, 7.75, 18.78], [5.38, 9.3, 18.78], [5.38, 6.2, 18.77], [1.8, 9.31, 19.36], [7.17, 6.2, 19.36], [4.48, 7.75, 19.36], [1.38, 1.87, 11.13]]}, "notes_on_the_results": {"doubts": ["In PBEsol, no value that counts from the lowest state at the interface is given. Another form or spin state lies over 0.05 eV below r²SCAN's lowest there, in that method."]}, "run_times": ["search for forms and paths on the learned potential PET-MAD, 11 runs (108 to 157 atoms): 2 to 328 s each on 8 vCPUs (AMD EPYC, Intel Xeon).", "search for forms and paths on the learned potential PET-MAD (157 atoms): 4,134 s on 16 vCPUs (AMD EPYC).", "r²SCAN relaxations of forms, paths and saddles in the DFT code, 14 runs (108 to 157 atoms): 392 to 2,183 s each on 8 vCPUs (AMD EPYC, AMD EPYC 9755, Intel Xeon, Intel Xeon 6975P-C).", "r²SCAN single point, with a search for lower electronic states, in the DFT code, 12 runs (108 to 157 atoms): 302 to 1,142 s each on 16 vCPUs (AMD EPYC, AMD EPYC 9R45, Intel Xeon, Intel Xeon 6975P-C).", "PBEsol stresses of the perfect crystal, for its lattice, in the DFT code (1 atoms): 6 s on 16 vCPUs (AMD EPYC).", "PBEsol single point, with a search for lower electronic states, in the DFT code, 8 runs (108 to 157 atoms): 21 to 42 s each on one H100.", "RPBE stresses of the perfect crystal, for its lattice, in the DFT code (1 atoms): 5 s on 16 vCPUs (AMD EPYC).", "RPBE single point, with a search for lower electronic states, in the DFT code, 8 runs (108 to 157 atoms): 22 to 62 s each on one H100.", "r²SCAN single point, with a search for lower electronic states, in the DFT code (156 atoms): 51 s on one H200.", "PBEsol single point, with a search for lower electronic states, in the DFT code, 2 runs (108 to 156 atoms): 21 to 25 s each on one H200.", "RPBE single point, with a search for lower electronic states, in the DFT code, 2 runs (108 to 156 atoms): 22 to 27 s each on one H200.", "r²SCAN single point, with a search for lower electronic states, in the DFT code (108 atoms): 38 s on one H100."]}